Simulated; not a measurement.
{"series": "The (112) films of NbAs (TaAs type) whose faces are the two unlike sides of one cut, with the upper ending in Nb, with F on the upper face", "what_changes": "the thickness", "about": "These values are gathered from the members' own records, and the series may have further members that aren't given here. A pair of members is compared in the methods that have both. The methods disagree on it if two put it in opposite orders, each by more than any stated margin, and it's otherwise too close to tell if one is within that margin. Signs are counted likewise. A percentage is null where the mean size is within the margin. Agreement between methods doesn't show that they're right.", "quantities": [{"quantity": "the ballistic conductance per area along [1-10], in 1/(fΩ m²)", "methods_and_checks": [{"for": ["0.68 nm, of Nb6As6F"], "about": "Plane-wave DFT in VASP, for perfect, free-standing cuts through the crystal, relaxed in r²SCAN, and scaled to each other method's lattice. The cover has one atom in each repeat of the bare film, or 3.2 per nm². It's perfectly ordered, so it changes the bands but scatters nothing. Its atoms lie 4.9 Å apart, in rows that are 6.4 Å apart and run at 0° to [1-10] and 90° to [11-1]. Sizes are nominal. The ballistic conductance counts the open channels at 300 K, and isn't a resistivity. It hasn't been checked against measurements."}, {"for": ["1.13 nm, of Nb10As10F"], "about": "Plane-wave DFT in VASP, for perfect, free-standing cuts through the crystal, relaxed in r²SCAN, and scaled to each other method's lattice. The cover has one atom in each repeat of the bare film, or 3.2 per nm². It's perfectly ordered, so it changes the bands but scatters nothing. Its atoms lie 4.9 Å apart, in rows that are 6.4 Å apart and run at 0° to [1-10] and 90° to [11-1]. PBEsol+SOC has spin–orbit coupling. Sizes are nominal. The ballistic conductance counts the open channels at 300 K, and isn't a resistivity. It hasn't been checked against measurements."}], "members": [{"member": "0.68 nm, of Nb6As6F", "note": "It has moments in r²SCAN, unlike the bulk in these runs. r²SCAN tends to overestimate a metal's moments, so they may be too large or spurious. The methods differ by over half on the largest moment, which is part of their spread. In r²SCAN and RPBE the conductance changes by over half within 0.1 eV of the chemical potential, so a small error in the levels would move it much. Of the bare film. In r²SCAN it has a gap, so only thermal carriers conduct, and their number is very unsure, as these functionals usually underestimate gaps. The work function is then counted from within that gap. Of the bare film. In RPBE the conductance changes by over half within 0.1 eV of the chemical potential, so a small error in the levels would move it much.", "r²SCAN": 0.0879, "PBEsol": 0.352, "RPBE": 0.142}, {"member": "1.13 nm, of Nb10As10F", "note": "It has moments in r²SCAN, unlike the bulk in these runs. r²SCAN tends to overestimate a metal's moments, so they may be too large or spurious. The methods differ by over half on the largest moment, which is part of their spread. In r²SCAN the conductance changes by over half within 0.1 eV of the chemical potential, so a small error in the levels would move it much.", "r²SCAN": 0.0645, "PBEsol": 0.213, "RPBE": 0.161, "PBEsol+SOC": 0.211}], "agreement": {"margin": 0.002, "all methods": {"on_each_member's_sign": {"agree": 2, "disagree": 0}, "on_each_pair's_order": {"agree": 0, "disagree": 1}}, "PBEsol against r²SCAN": {"on_each_member's_sign": {"agree": 2, "disagree": 0}, "on_each_pair's_order": {"agree": 1, "disagree": 0}, "mean_difference": 0.206, "mean_absolute_difference_as_percent_of_the_mean_size": 270.7, "mean_absolute_difference_in_changes_between_members_as_percent_of_their_mean_size": 494.0}, "RPBE against r²SCAN": {"on_each_member's_sign": {"agree": 2, "disagree": 0}, "on_each_pair's_order": {"agree": 0, "disagree": 1}, "mean_difference": 0.0753, "mean_absolute_difference_as_percent_of_the_mean_size": 98.8, "mean_absolute_difference_in_changes_between_members_as_percent_of_their_mean_size": 181.2}}}, {"quantity": "the ballistic conductance per area along [11-1], in 1/(fΩ m²)", "methods_and_checks": [{"for": ["0.68 nm, of Nb6As6F"], "about": "Plane-wave DFT in VASP, for perfect, free-standing cuts through the crystal, relaxed in r²SCAN, and scaled to each other method's lattice. The cover has one atom in each repeat of the bare film, or 3.2 per nm². It's perfectly ordered, so it changes the bands but scatters nothing. Its atoms lie 4.9 Å apart, in rows that are 6.4 Å apart and run at 0° to [1-10] and 90° to [11-1]. Sizes are nominal. The ballistic conductance counts the open channels at 300 K, and isn't a resistivity. It hasn't been checked against measurements."}, {"for": ["1.13 nm, of Nb10As10F"], "about": "Plane-wave DFT in VASP, for perfect, free-standing cuts through the crystal, relaxed in r²SCAN, and scaled to each other method's lattice. The cover has one atom in each repeat of the bare film, or 3.2 per nm². It's perfectly ordered, so it changes the bands but scatters nothing. Its atoms lie 4.9 Å apart, in rows that are 6.4 Å apart and run at 0° to [1-10] and 90° to [11-1]. PBEsol+SOC has spin–orbit coupling. Sizes are nominal. The ballistic conductance counts the open channels at 300 K, and isn't a resistivity. It hasn't been checked against measurements."}], "members": [{"member": "0.68 nm, of Nb6As6F", "note": "It has moments in r²SCAN, unlike the bulk in these runs. r²SCAN tends to overestimate a metal's moments, so they may be too large or spurious. The methods differ by over half on the largest moment, which is part of their spread. In r²SCAN and RPBE the conductance changes by over half within 0.1 eV of the chemical potential, so a small error in the levels would move it much. Of the bare film. In r²SCAN it has a gap, so only thermal carriers conduct, and their number is very unsure, as these functionals usually underestimate gaps. The work function is then counted from within that gap. Of the bare film. In RPBE the conductance changes by over half within 0.1 eV of the chemical potential, so a small error in the levels would move it much.", "r²SCAN": 0.0586, "PBEsol": 0.315, "RPBE": 0.115}, {"member": "1.13 nm, of Nb10As10F", "note": "It has moments in r²SCAN, unlike the bulk in these runs. r²SCAN tends to overestimate a metal's moments, so they may be too large or spurious. The methods differ by over half on the largest moment, which is part of their spread. In r²SCAN the conductance changes by over half within 0.1 eV of the chemical potential, so a small error in the levels would move it much.", "r²SCAN": 0.0449, "PBEsol": 0.208, "RPBE": 0.176, "PBEsol+SOC": 0.204}], "agreement": {"margin": 0.0009, "all methods": {"on_each_member's_sign": {"agree": 2, "disagree": 0}, "on_each_pair's_order": {"agree": 0, "disagree": 1}}, "PBEsol against r²SCAN": {"on_each_member's_sign": {"agree": 2, "disagree": 0}, "on_each_pair's_order": {"agree": 1, "disagree": 0}, "mean_difference": 0.21, "mean_absolute_difference_as_percent_of_the_mean_size": 405.3, "mean_absolute_difference_in_changes_between_members_as_percent_of_their_mean_size": 681.0}, "RPBE against r²SCAN": {"on_each_member's_sign": {"agree": 2, "disagree": 0}, "on_each_pair's_order": {"agree": 0, "disagree": 1}, "mean_difference": 0.0938, "mean_absolute_difference_as_percent_of_the_mean_size": 181.2, "mean_absolute_difference_in_changes_between_members_as_percent_of_their_mean_size": 545.3}}}, {"quantity": "the adsorption energy over half a molecule, in eV", "methods_and_checks": [{"for": ["0.68 nm, of Nb6As6F"], "about": "Plane-wave DFT in VASP, for perfect, free-standing cuts through the crystal, relaxed in r²SCAN, and scaled to each other method's lattice. The cover has one atom in each repeat of the bare film, or 3.2 per nm². It's perfectly ordered, so it changes the bands but scatters nothing. Its atoms lie 4.9 Å apart, in rows that are 6.4 Å apart and run at 0° to [1-10] and 90° to [11-1]. Sizes are nominal. The ballistic conductance counts the open channels at 300 K, and isn't a resistivity. It hasn't been checked against measurements."}, {"for": ["1.13 nm, of Nb10As10F"], "about": "Plane-wave DFT in VASP, for perfect, free-standing cuts through the crystal, relaxed in r²SCAN, and scaled to each other method's lattice. The cover has one atom in each repeat of the bare film, or 3.2 per nm². It's perfectly ordered, so it changes the bands but scatters nothing. Its atoms lie 4.9 Å apart, in rows that are 6.4 Å apart and run at 0° to [1-10] and 90° to [11-1]. PBEsol+SOC has spin–orbit coupling. Sizes are nominal. The ballistic conductance counts the open channels at 300 K, and isn't a resistivity. It hasn't been checked against measurements."}], "members": [{"member": "0.68 nm, of Nb6As6F", "note": "It has moments in r²SCAN, unlike the bulk in these runs. r²SCAN tends to overestimate a metal's moments, so they may be too large or spurious. The methods differ by over half on the largest moment, which is part of their spread. In r²SCAN and RPBE the conductance changes by over half within 0.1 eV of the chemical potential, so a small error in the levels would move it much. Of the bare film. In r²SCAN it has a gap, so only thermal carriers conduct, and their number is very unsure, as these functionals usually underestimate gaps. The work function is then counted from within that gap. Of the bare film. In RPBE the conductance changes by over half within 0.1 eV of the chemical potential, so a small error in the levels would move it much.", "r²SCAN": -4.85, "PBEsol": -4.76, "RPBE": -4.37}, {"member": "1.13 nm, of Nb10As10F", "note": "It has moments in r²SCAN, unlike the bulk in these runs. r²SCAN tends to overestimate a metal's moments, so they may be too large or spurious. The methods differ by over half on the largest moment, which is part of their spread. In r²SCAN the conductance changes by over half within 0.1 eV of the chemical potential, so a small error in the levels would move it much.", "r²SCAN": -4.85, "PBEsol": -4.73, "RPBE": -4.37}], "agreement": {"margin": 0.03, "all methods": {"on_each_member's_sign": {"agree": 2, "disagree": 0}, "on_each_pair's_order": {"agree": 0, "disagree": 0, "too_close_to_tell": 1}}, "PBEsol against r²SCAN": {"on_each_member's_sign": {"agree": 2, "disagree": 0}, "on_each_pair's_order": {"agree": 0, "disagree": 0, "too_close_to_tell": 1}, "mean_difference": 0.105, "mean_absolute_difference_as_percent_of_the_mean_size": 2.2, "mean_absolute_difference_in_changes_between_members_as_percent_of_their_mean_size": null}, "RPBE against r²SCAN": {"on_each_member's_sign": {"agree": 2, "disagree": 0}, "on_each_pair's_order": {"agree": 0, "disagree": 0, "too_close_to_tell": 1}, "mean_difference": 0.48, "mean_absolute_difference_as_percent_of_the_mean_size": 9.9, "mean_absolute_difference_in_changes_between_members_as_percent_of_their_mean_size": null}}}]}